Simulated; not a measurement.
{"film": "amorphous In–Zn oxide (In:Zn = 1:2)", "defect": "an added H₂ molecule", "series": "H₂ molecules in amorphous In–Zn oxide (In:Zn = 1:2), from site to site", "method": "Plane-wave PAW DFT in our DFT code, at the one k-point (¼, ¼, ¼) and at the film's own fixed lattice. r²SCAN found the structures, with the middle of a smooth cutoff at 330 eV in the searches and then at 540 eV. HSE06, DD-PBE0 and HISS are single points at those structures, at 510 eV. DD-PBE0 has 1/ε∞ = 0.249 of exact exchange, by the film's calculated ε∞, and HISS is a double range-separated hybrid. An even number of electrons was relaxed without spin, and then tested for a lower magnetic state in r²SCAN, but in the hybrids only at saddles with a narrow gap. \"HSE06, relaxed\" is no single point, but has each structure converged again in HSE06. At each charge DFT relaxed starting structures about the site, and for a full shell that stayed there a learned potential proposed more. The lowest form at the site was taken, which needn't be the lowest in the cell. Where hops were searched, it then settled, step by step, into any lower minimum that it reaches with its electrons kept, either over less than 0.2 eV or, if that minimum is no hop away, by a way no higher than its lowest hop. Values are for the settled form unless they say otherwise. Only intact H₂ was searched, and a split pair may lie lower. Its turning is treated as a harmonic vibration, which is crude in a wide void. A hop moves an O or H by over 1.5 Å to another site, or changes what an H is bonded to. It keeps any trapped electrons at every minimum and saddle on its way, and in r²SCAN has a barrier back of at least 0.15 eV. Its barrier is r²SCAN's highest saddle over the start, with no zero-point energy or correction for images. Where it has several, those within 0.1 eV of that one were tested too, and some lower ones, as where its prefactor is large. Its rate adds the waiting time over any of them that lengthens the wait by a quarter or more in some method. An untested one may still be the slowest. A rate is along that one way, and counts no time in any minimum but the start. A hop's end may fall further. A single hop may be undone, so these aren't the activation energies of diffusion. Climbing-image nudged elastic bands (NEBs) ran towards the likeliest neighbouring minima. A saddle was sought at each hump, and any that converged was relaxed down both sides, until saddles, or NEBs with no hump, joined the two ends, or a few rounds had run. The lowest hops found are given, with each sort of end in turn. Rates are from harmonic transition-state theory with quantum modes and no thermal expansion, times Skodje and Truhlar's tunnelling factor for a parabolic barrier. A prefactor is one saddle's rate divided by exp(−barrier/kT), so it includes the zero-point energy, which the barrier leaves out. Every method's rate has r²SCAN's prefactor, in which any other mode within 15 cm⁻¹ of zero counts as 15. The modes are the whole cell's, at the lower cutoff. Structures and charges are r²SCAN's. In, Ga and Zn count as bonded to O within 2.65, 2.35 and 2.5 Å, and to H within 2.45, 2.2 and 2.25. A bond to O is broken or made if it passes that by 0.15 Å on both sides. Coordinates are in Å from the O, the vacant site, the H or the middle of two H.", "film's_making": "The film is modelled by 7 cubic, periodic and stoichiometric cells of 156 atoms, with no surface and no hydrogen of their own. A learned potential cooled each from a melt, at 10 K/ps from 1,900 to 700 K, at no pressure. 1 more of this film's cells was dropped for beginning to crystallise. r²SCAN relaxed the cells to zero pressure, though a cube keeps a shear stress of about 1 GPa, and aged them: it put a vacancy (neutral, and +2) or a proton at each O, or a hydride beside each metal atom, relaxed, undid that and relaxed again, and kept any form that was over 0.04 eV lower with no O–O or metal–metal bond. A wider search can still find lower ones. A sputtered or ALD film isn't made so, and its structure may differ.", "known_errors": "At 34 sites r²SCAN's search was repeated with twice the effort and another seed. Of their 50 lowest barriers, 37 stayed within 0.05 eV. The rest moved by a median of 24%, and three several-fold, mostly as the defect began in another form. At the full cutoff and with opposite finite differences, 12 hops' r²SCAN prefactors moved by 0.08 of a decade (root mean square; 20%), but the harmonic approximation itself wasn't tested. Converged again in cells eight times as large, in r²SCAN at the lower cutoff, 61 barriers moved by 0.10 eV (root mean square; 12% of their mean), and most where the defect rearranges the film widely. Nine more had saddles whose filled level lay over r²SCAN's conduction edge or within 0.3 eV of it, and at least four of those ionised. Even with their electrons kept at the defect, the nine fell by 25% on average (17% in HSE06 at those structures), and two by over 75%. At the same structures, 31 r²SCAN barriers differed in VASP by 0.05 eV (root mean square; 6%). Against the RPA at the same structures, 36 barriers of defects with H were on average 12% lower in r²SCAN, and 7 to 8% in HSE06 and DD-PBE0, while HISS's scattered by 12%. For 24 of bare vacancies, the root mean square difference was 5% in HSE06 and DD-PBE0, 10% in r²SCAN and 14% in HISS.", "lab_check": "We found no measured barrier or rate that is known to be this defect's, so these values are unchecked. Models of films' anneals and transistors' drift that were built on like calculations have missed their tests against measurements.", "cell": {"atoms": "In24 Zn48 O84", "side_Å": 12.44, "film's_density_g/cm³": 6.17}, "site": "cell 7, site 124, an O that was chosen beside its cell's widest void", "charges": [{"charge": "0", "start": {"hydrogen_is": "H₂", "hydrogen": [{"nearest_O_Å": 2.404, "its_metals": "Zn at 2.21 Å (4 O)", "other_H_Å": 0.748, "Bader_charge_e": -0.05}, {"nearest_O_Å": 2.185, "other_H_Å": 0.748, "Bader_charge_e": 0.02}]}, "search": "66 relaxations at neighbouring places, 22 NEBs and 20 saddles", "hops": [{"hop": "from H₂ to one H on metal and a hydroxyl", "saddles_on_the_way": 1, "H_moves_Å": [0.63, 0.8], "film's_change": {"furthest_move": "Zn by 0.49 Å", "bonds_broken": "1 Zn–O", "bonds_made": "1 Zn–O"}, "saddle": {"its_unstable_mode_moves_most": "H", "hydrogen": [{"nearest_O_Å": 2.261, "its_metals": "Zn at 1.88 Å (3 O), Zn at 2.22 Å (4 O)", "other_H_Å": 0.939, "Bader_charge_e": -0.38}, {"nearest_O_Å": 1.323, "next_O_Å": 2.36, "between_those_O_Å": 2.81, "nearest_O's_metals": "Zn at 1.99 Å (4 O), In at 2.16 Å (6 O), In at 2.24 Å (5 O)", "its_metals": "Zn at 2.17 Å (3 O)", "other_H_Å": 0.939, "Bader_charge_e": 0.36}], "atoms_within_3.5_Å_of_the_moving_H_xyz": "H 0.00 0.00 0.00; H -0.84 0.17 0.39; O 1.17 -0.16 -0.60; Zn -1.70 -1.25 -0.48; O -0.33 -2.30 0.43; In 1.58 1.95 -0.34; Zn 0.51 -0.17 -2.48; O -1.47 -0.26 -2.16; In 1.92 -1.94 0.51; O -0.37 2.70 -0.66; Zn -1.00 -1.69 2.19; O 1.32 1.74 2.00; Zn -1.70 1.74 -1.73; Zn -2.44 1.23 1.50; O -1.58 0.15 2.85; O -3.02 1.52 -0.34; O 0.83 -1.60 2.98", "imaginary_wavenumber_cm⁻¹": 710}, "end": {"hydrogen_is": "one H on metal and a hydroxyl", "hydrogen": [{"nearest_O_Å": 2.474, "its_metals": "Zn at 1.69 Å (3 O), Zn at 1.80 Å (4 O)", "other_H_Å": 1.652, "Bader_charge_e": -0.46}, {"nearest_O_Å": 0.985, "next_O_Å": 2.3, "between_those_O_Å": 2.79, "nearest_O's_metals": "Zn at 2.04 Å (4 O), In at 2.23 Å (6 O), In at 2.39 Å (6 O)", "other_H_Å": 1.652, "Bader_charge_e": 0.57}]}, "end_over_the_start_eV": {"r²SCAN": -0.13, "HSE06": -0.19, "DD-PBE0": -0.18, "HISS": -0.1, "HSE06, relaxed": -0.18}, "barrier_eV": {"r²SCAN": 0.28, "HSE06": 0.3, "DD-PBE0": 0.31, "HISS": 0.43, "HSE06, relaxed": 0.3}, "barrier's_range_across_methods": {"eV": 0.15, "percent_of_their_mean": 45}, "zero-point_change_eV": -0.03, "rates": {"100 °C": {"prefactor_THz": 2.6, "log10_of_the_rate_per_second": {"r²SCAN": 8.6, "HSE06": 8.3, "DD-PBE0": 8.2, "HISS": 6.6, "HSE06, relaxed": 8.3}, "range_in_decades": 2.0, "H's_rate_over_D's": 2.4}, "250 °C": {"prefactor_THz": 1.3, "log10_of_the_rate_per_second": {"r²SCAN": 9.4, "HSE06": 9.2, "DD-PBE0": 9.1, "HISS": 8.0, "HSE06, relaxed": 9.2}, "range_in_decades": 1.4, "H's_rate_over_D's": 2.2}, "400 °C": {"prefactor_THz": 0.89, "log10_of_the_rate_per_second": {"r²SCAN": 9.8, "HSE06": 9.7, "DD-PBE0": 9.6, "HISS": 8.7, "HSE06, relaxed": 9.7}, "range_in_decades": 1.1, "H's_rate_over_D's": 2.0}}}, {"hop": "from H₂ to one H on metal and a hydroxyl", "saddles_on_the_way": 1, "H_moves_Å": [1.94, 1.12], "film's_change": {"furthest_move": "In by 0.73 Å", "move_over_0.5_Å": "1 In and 2 O", "bonds_broken": "1 In–O and 2 Zn–O", "bonds_made": "2 In–O"}, "saddle": {"its_unstable_mode_moves_most": "H", "hydrogen": [{"nearest_O_Å": 1.321, "next_O_Å": 2.48, "between_those_O_Å": 2.93, "nearest_O's_metals": "Zn at 1.98 Å (4 O), Zn at 2.11 Å (4 O), In at 2.14 Å (6 O), Zn at 2.25 Å (4 O)", "its_metals": "Zn at 1.90 Å (4 O), Zn at 2.10 Å (3 O), Zn at 2.20 Å (4 O)", "other_H_Å": 0.934, "Bader_charge_e": 0.32}, {"nearest_O_Å": 2.251, "its_metals": "Zn at 1.84 Å (3 O), Zn at 2.08 Å (4 O)", "other_H_Å": 0.934, "Bader_charge_e": -0.36}], "atoms_within_3.5_Å_of_the_moving_H_xyz": "H 0.00 0.00 0.00; H 0.68 -0.50 0.40; O -0.96 0.79 -0.44; Zn -0.45 0.61 1.74; Zn 0.29 -2.00 -0.59; Zn 0.35 1.07 -1.89; O 0.59 -0.95 -2.22; O 1.65 1.97 -0.73; In -2.73 -0.42 -0.41; O -1.61 -2.33 -0.35; O -2.24 -0.16 1.78; O 0.44 -0.60 2.93; O -0.69 2.49 1.86; Zn -2.03 2.43 0.35; Zn 1.00 -2.36 2.14; O 1.65 -2.93 0.37", "imaginary_wavenumber_cm⁻¹": 796}, "end": {"hydrogen_is": "one H on metal and a hydroxyl", "hydrogen": [{"nearest_O_Å": 0.976, "next_O_Å": 2.6, "between_those_O_Å": 2.96, "nearest_O's_metals": "Zn at 2.07 Å (4 O), Zn at 2.12 Å (4 O), In at 2.19 Å (6 O)", "other_H_Å": 1.566, "Bader_charge_e": 0.52}, {"nearest_O_Å": 2.537, "its_metals": "Zn at 1.65 Å (3 O), Zn at 1.75 Å (3 O)", "other_H_Å": 1.566, "Bader_charge_e": -0.44}]}, "end_over_the_start_eV": {"r²SCAN": 0.09, "HSE06": 0.0, "DD-PBE0": 0.0, "HISS": -0.01, "HSE06, relaxed": -0.01}, "barrier_eV": {"r²SCAN": 0.74, "HSE06": 0.72, "DD-PBE0": 0.72, "HISS": 0.77, "HSE06, relaxed": 0.7}, "barrier's_range_across_methods": {"eV": 0.07, "percent_of_their_mean": 10}, "zero-point_change_eV": -0.01, "rates": {"100 °C": {"prefactor_THz": 5.5, "log10_of_the_rate_per_second": {"r²SCAN": 2.8, "HSE06": 3.1, "DD-PBE0": 3.0, "HISS": 2.3, "HSE06, relaxed": 3.3}, "range_in_decades": 1.0, "H's_rate_over_D's": 2.4}, "250 °C": {"prefactor_THz": 3.2, "log10_of_the_rate_per_second": {"r²SCAN": 5.4, "HSE06": 5.6, "DD-PBE0": 5.5, "HISS": 5.1, "HSE06, relaxed": 5.8}, "range_in_decades": 0.7, "H's_rate_over_D's": 2.2}, "400 °C": {"prefactor_THz": 2.3, "log10_of_the_rate_per_second": {"r²SCAN": 6.8, "HSE06": 7.0, "DD-PBE0": 6.9, "HISS": 6.6, "HSE06, relaxed": 7.1}, "range_in_decades": 0.5, "H's_rate_over_D's": 2.0}}}]}], "note_on_the_runs": "A run of rough relaxations has up to four, with the time of all and the steps of the longest.", "run_times": ["rough r²SCAN relaxations of a search, in our DFT code, 18 runs (158 atoms): 85 to 600 s each on 8 vCPUs (AMD EPYC, Intel Xeon).", "rough r²SCAN bands, with their saddles and descents, in our DFT code, 22 runs (158 atoms): 79 to 1,493 s each on 8 vCPUs (AMD EPYC).", "r²SCAN saddle search and single point, in our DFT code, 2 runs (158 atoms): 159 to 219 s each on 8 vCPUs (AMD EPYC).", "single points in HSE06, DD-PBE0, HISS, with the search for lower states, in our DFT code, 4 runs (158 atoms): 33 to 41 s each on one H200.", "HSE06 saddle search and single point, in our DFT code, 2 runs (158 atoms): 26 to 28 s each on one H200.", "r²SCAN relaxation and single point, in our DFT code, 2 runs (158 atoms): 120 to 148 s each on 8 vCPUs (AMD EPYC).", "HSE06 relaxation and single point, in our DFT code, 2 runs (158 atoms): 18 to 26 s each on one H200.", "the whole cell's rough r²SCAN force constants, by finite differences, in our DFT code, 3 runs (158 atoms): 133 to 136 s each on one H200."]}